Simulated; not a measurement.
{"material": "amorphous Si₁₀As₆Te₆₂.₂Se₂₁.₈", "family": "chalcogenide glasses", "design": {"Ge": 0, "As": 6, "Sb": 0, "Si": 10, "Ga": 0, "chalcogens": {"Te": 74, "Se": 26}}, "nominal_atomic_percent": {"Si": 10, "As": 6, "Te": 62.16, "Se": 21.84}, "method": "One small cell of this glass, which a learned potential quenched from the melt. r²SCAN-D3 in the DFT code relaxed the atoms without spin, in a cell whose volume the potential had set, and HSE06 was run on the result. A gap lies between a cell's highest filled and lowest empty levels at Γ. The gap without tail states leaves about four orbitals per hundred atoms out of each band. The formation energy is from the elements' crystals, with no correction. The quench is many orders of magnitude faster than any real melt's, and the glass has no hydrogen or pores, so a deposited film may be denser or lighter. This composition may crystallise or unmix when it is really melted. In tests r²SCAN-D3 lowered the potential's resting cells by 20 to 75 meV/atom, so the potential's structures are approximate.", "check_against_measurements": "None of these values has been checked against measurements.", "atoms_in_the_cell": {"As": 4, "Se": 18, "Si": 8, "Te": 50}, "shows_crystalline_order": false, "formation_energy_ev_per_atom": -0.021, "r2scan_gap_ev": 0.557, "r2scan_gap_without_tail_states_ev": 1.237, "hse06_gap_ev": 0.809, "hse06_gap_without_tail_states_ev": 1.616, "relaxation": {"converged": true, "steps": 44, "energy_change_ev": -4.01, "largest_force_left_ev_per_angstrom": 0.052}, "structure_from_the_learned_potential": {"cubic_cell_side_angstrom": 14.083, "positions_angstrom": {"As": [[7.603, 1.39, 4.056], [13.133, 8.94, 5.737], [4.262, 7.346, 3.045], [3.602, 13.964, 0.407]], "Se": [[6.286, 11.788, 4.619], [0.718, 13.557, 3.536], [5.793, 7.821, 11.825], [5.208, 11.69, 12.078], [2.87, 9.458, 13.712], [6.387, 9.337, 0.852], [5.089, 8.616, 4.945], [13.129, 3.571, 12.237], [4.101, 0.709, 4.294], [3.982, 12.043, 1.814], [11.595, 8.846, 3.883], [11.715, 11.41, 12.602], [13.657, 10.818, 1.425], [7.049, 0.229, 1.994], [12.154, 0.274, 0.976], [1.294, 13.61, 13.774], [9.011, 13.626, 13.102], [8.525, 10.268, 11.198]], "Si": [[5.069, 9.608, 13.076], [12.041, 10.922, 3.052], [6.731, 11.428, 10.382], [5.371, 13.262, 3.149], [9.813, 12.129, 11.568], [6.854, 7.4, 13.814], [14.025, 13.088, 1.444], [10.776, 12.725, 0.156]], "Te": [[2.593, 3.226, 12.738], [9.644, 3.306, 1.271], [3.243, 1.87, 2.168], [9.367, 7.234, 13.647], [3.212, 5.586, 14.039], [4.15, 6.992, 7.864], [13.167, 5.992, 11.26], [5.793, 10.361, 8.298], [1.229, 1.172, 10.085], [11.601, 7.584, 7.442], [8.026, 13.402, 5.649], [9.877, 6.007, 9.926], [5.143, 2.386, 12.034], [0.776, 4.69, 8.079], [0.817, 0.154, 7.5], [3.25, 12.724, 7.459], [1.779, 8.277, 2.902], [12.768, 12.58, 4.816], [13.497, 3.057, 4.415], [12.448, 5.719, 1.341], [3.049, 5.144, 9.592], [5.111, 2.68, 7.293], [2.434, 10.633, 5.848], [0.572, 6.894, 4.946], [13.42, 11.424, 8.817], [1.805, 2.901, 6.097], [4.366, 0.616, 10.046], [5.943, 4.292, 5.135], [10.131, 13.167, 9.308], [11.511, 3.844, 7.286], [3.452, 5.126, 4.319], [7.31, 13.786, 9.612], [1.982, 8.785, 7.901], [12.599, 2.078, 10.274], [7.571, 7.907, 5.125], [1.251, 11.679, 10.799], [13.931, 7.207, 13.64], [10.534, 1.317, 6.641], [7.514, 3.052, 8.638], [9.153, 4.799, 12.39], [0.286, 3.78, 1.92], [9.779, 11.504, 2.12], [10.301, 5.585, 5.431], [10.194, 1.927, 3.822], [8.215, 9.246, 7.488], [8.409, 5.276, 2.696], [12.303, 9.049, 9.794], [7.392, 5.826, 8.704], [5.981, 5.222, 0.75], [2.04, 9.081, 11.265]]}}, "structure_relaxed_by_dft": {"cubic_cell_side_angstrom": 14.083, "positions_angstrom": {"As": [[7.472, 1.327, 3.768], [13.397, 8.628, 5.713], [4.771, 7.591, 3.764], [3.655, 13.984, 0.548]], "Se": [[6.366, 11.693, 4.722], [0.839, 13.157, 3.829], [5.938, 8.157, 11.63], [5.254, 11.955, 12.113], [2.958, 9.429, 13.453], [6.498, 9.565, 0.734], [5.356, 8.386, 6.0], [12.411, 3.271, 12.637], [4.234, 0.557, 4.417], [3.919, 12.02, 1.898], [11.651, 8.621, 3.97], [11.879, 11.31, 12.727], [13.767, 10.627, 1.507], [6.985, 14.005, 1.858], [12.269, 0.04, 1.217], [1.331, 13.7, 14.053], [9.327, 13.702, 13.165], [8.637, 10.397, 11.447]], "Si": [[5.127, 9.825, 12.996], [12.074, 10.65, 3.062], [6.971, 11.697, 10.633], [5.433, 13.073, 3.246], [10.075, 12.161, 11.633], [6.946, 7.662, 13.623], [0.06, 12.897, 1.685], [10.887, 12.553, 0.3]], "Te": [[2.889, 3.335, 13.37], [9.346, 3.577, 1.062], [3.677, 1.957, 2.295], [9.442, 7.323, 13.319], [3.068, 6.129, 13.573], [3.383, 6.656, 7.896], [12.143, 5.545, 11.364], [6.045, 10.463, 8.582], [0.937, 1.145, 10.351], [11.711, 7.496, 7.475], [8.253, 13.512, 5.505], [8.391, 6.628, 8.961], [5.466, 2.959, 12.308], [13.616, 4.746, 7.105], [0.993, 13.799, 8.012], [3.763, 12.516, 8.129], [2.343, 8.521, 3.469], [12.69, 12.401, 4.829], [13.559, 2.797, 3.432], [13.389, 6.469, 1.201], [1.295, 5.363, 9.165], [4.241, 2.39, 8.08], [2.806, 10.81, 6.218], [0.786, 6.553, 4.967], [13.632, 11.319, 9.031], [1.04, 2.763, 5.646], [4.611, 1.073, 10.491], [7.059, 4.79, 4.633], [10.318, 13.1, 9.301], [10.02, 3.594, 7.223], [4.316, 5.032, 4.209], [7.662, 14.023, 9.841], [1.623, 8.933, 7.937], [12.261, 1.475, 10.868], [7.897, 7.881, 6.045], [1.053, 11.25, 11.296], [0.258, 6.867, 12.729], [10.829, 1.158, 6.239], [7.085, 2.667, 7.391], [9.017, 5.315, 11.465], [1.069, 4.376, 1.803], [9.823, 11.121, 2.073], [10.33, 5.276, 5.015], [9.956, 2.057, 3.284], [8.585, 10.293, 7.423], [8.427, 5.853, 2.394], [12.338, 8.584, 9.933], [6.192, 4.928, 8.769], [5.904, 5.662, 0.654], [2.65, 9.068, 10.672]]}}, "run_times": ["a learned potential's quench at 0.5 K/ps in LAMMPS, 4 melts to a run, 4 runs (399 to 401 atoms): 3,768 to 8,139 s each on 4 vCPUs (AMD EPYC, Intel Xeon).", "a learned potential's quench of 6 small cells in LAMMPS (78 atoms): 182 s on 4 vCPUs (AMD EPYC).", "r²SCAN-D3 relaxation, 6 runs (77 to 83 atoms): 154 to 567 s each on 16 vCPUs (AMD EPYC).", "r²SCAN-D3 single point, 6 runs (77 to 83 atoms): 8 to 24 s each on 16 vCPUs (AMD EPYC, Intel Xeon).", "HSE06 single point, 6 runs (77 to 83 atoms): 49 to 77 s each on 16 vCPUs (Intel Xeon)."]}